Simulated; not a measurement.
{"formula": "In2Se5", "space_group": "Cc", "property": "Bader charges", "method": {"name": "r²SCAN+rVV10, with Bader's analysis of the density", "program": "our DFT code", "known_error": "In our tests on over 100 crystals, our DFT code's and VASP's mean charges of an element differed by 0.01 e in the median, and by about 0.3 e at most, in perchlorates, where our DFT code's match a calculation with all the electrons."}, "notes": ["Sites are numbered by element in the order of the structure's list, and are given only where an element's atoms differ by 0.05 e or more.", "A Bader charge is not an oxidation state: in a salt it's usually smaller, and in an alloy it also counts how the atoms share the space.", "Our own script averages the atoms' charges, and gives any maximum of the density on a bond between two like atoms of a non-metal or metalloid to those atoms.", "The remaining notes are on the crystal's structure and ground state.", "The gap in r²SCAN+rVV10 is typically 20 to 30% too narrow, by our tests."], "values": {"mean_charges_e": {"In": 1.12, "Se": -0.45}, "charges_of_unlike_sites_e": {"Se1": -0.8, "Se2": 0.01, "Se3": -0.4, "Se4": -0.32, "Se5": -0.73}, "mean_basin_volumes_Å3": {"In": 19.6, "Se": 30.9}}, "structure": {"cell": {"a": 4.091, "b": 15.516, "c": 12.247, "beta": 93.76}, "sites": [["In", "4a", 0, -0.0025, 0], ["In", "4a", 0.0418, 0.3797, 0.1914], ["Se", "4a", 0.0438, 0.0156, 0.7234], ["Se", "4a", 0.0786, 0.311, 0.6002], ["Se", "4a", 0.405, 0.3442, 0.4496], ["Se", "4a", 0.4629, 0.2765, 0.7476], ["Se", "4a", 0.4907, 0.1058, 0.4704]], "relaxed_in": "r²SCAN+rVV10", "starting_structure": "a guess, made by putting other elements into another crystal's structure, and relaxing or resizing it with learned potentials"}, "ground_state": {"method": "r²SCAN+rVV10", "program": "our DFT code", "energy_above_hull_meV_per_atom": 19, "magnetic_order": "none"}, "notes_on_the_results": {"notes": ["The remaining notes are on the crystal's structure and ground state.", "An estimate puts this formula's other structure higher. It rests on a stored DFT result in our DFT code's r²SCAN, shifted by a fit to the scale of our DFT code's r²SCAN+rVV10. Only the shift depends on a structure that a learned potential relaxed."]}, "run_times": {"this_property": ["Our DFT code, r²SCAN+rVV10 single point with Bader charges (14 atoms, 108 k-points): 27 s on 16 vCPUs (AMD EPYC)."]}}